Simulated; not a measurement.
{"reaction": "IrCp + CH4 → IrH(CH3)Cp", "what": "Oxidative addition in the gas: the metal inserts into the C–H bond of CH4.", "abbreviations": {"Cp": "cyclopentadienyl, C5H5"}, "about": "One reaction of two uncharged molecules in the gas. The first is a precursor for atomic layer or chemical vapour deposition, a fragment of one or the product of its earlier exchanges, and the other a co-reactant, etchant, by-product or radical that it may meet. Such reactions run where doses overlap, and are only analogues of those on a surface. The reaction was listed by rule, so the same pair may react faster in another way, and its molecules may never have been made. Each is taken as a monomer, though some, such as BH3 and many of Al's, dimerise. Formulas show which atoms are joined, and no multiple bonds.", "method": {"program": "PySCF 2.15.1, in Gaussian basis sets with density fitting. Elements beyond Kr have scalar-relativistic core potentials, and lighter ones no relativity.", "search": "The learned potential OrbMol-v2 searched each molecule's shapes, conformers and spins. It sought the path from random guesses with the bonds half made, and by drawing the free molecules together, and followed each saddle down on both sides. Isomers of one complex are taken to interconvert freely.", "structures": "The lowest few forms of each molecule and the lowest path's saddles were relaxed in ωB97X-D3(BJ), in def2-TZVP with def2-SVP on C and H. So were that path's intermediates, and the reactants' complex and the deepest one where the potential binds them by over 34 kJ/mol, in one whole spin. That functional also gave the harmonic vibrations (by finite differences), the dipoles, the Mayer bond orders and the Hirshfeld charges, whose free atoms are spherical, spin-restricted Hartree–Fock ones.", "energies": "Single points on those structures in def2-TZVPD, with no counterpoise correction. ωB97M-V is the main method, and each molecule has the spin that is lowest in it. Open shells are unrestricted, and so is a singlet saddle, pair's complex or molecule with a partly filled d shell, where ωB97X-D3(BJ) finds that lower. Those states were tested for stability only in that functional, from which the others start. The d⁰ molecules of Cr, Ru and Os were tested too, unless a doubt says otherwise, but are taken as open shells only where all four functionals prefer that by 8 kJ/mol or more, since exact exchange favours it. Other singlet molecules are restricted and untested. r²SCAN has no exact exchange, and usually puts barriers too low. Spin–orbit coupling is left out, but for the levels of free O, OH and halogen atoms, which are from separate first-order PBE0 runs in our DFT code.", "CCSD(T)": "On restricted Hartree–Fock orbitals with a frozen core, in def2-TZVPP, plus MP2's change on going to def2-QZVPP. It isn't extrapolated to a complete basis. Transition metals' outer s and p shells, and the d shells of Ga to Br and In to I, are correlated in these valence bases with no counterpoise correction, which overbinds their saddles and complexes (by up to 26 kJ/mol, or 39%, in a few tests in MP2).", "thermal_terms": "Ideal gases at 1 bar, of rigid rotors with unscaled harmonic vibrations, each in one conformer. The entropy of modes under about 100 cm⁻¹ is damped by Grimme's formula. All the methods share these terms."}, "known_errors": ["Against measurements on small molecules, ωB97M-V missed three of our five marks. Its reaction enthalpies are off by 7 kJ/mol on average (8%) in 27 cases with no transition metal, which passed, and by 20 (24%) in 14 with one, which missed. Its 16 rates of abstraction are off threefold on average, which passed. Its 12 other rates are off twentyfold, and their changes between like cases by 106%, which missed. The worst are its only two of transition metals: Ti(NMe2)4 with NH3 is ten million times too slow, for no known reason, and Fe(CO)4 with H2, which changes spin, 20,000 times too fast. Its 20 activation energies are off by 7 kJ/mol (42%), which missed. In that order CCSD(T), which lacks that Ti case, is off by 6%, 16%, elevenfold, eightfold and 21%. Four more cases have no calculated rate. Nearly all the rates are of silanes and germanes, and none is of Mo, W, Ru, Rh or Ir, nor of an exchange between centres, a silylation, an addition to an oxo or a transfer of O.", "In 47 random cases with a rate, most of them small, a separate search from other random starts gave one over ten times higher in 1 (2%), by 300,000 times, and over ten times lower in 2.", "DFT refines only the potential's lowest saddle for a stage, unless that fails. "], "molecules": {"IrCp": {"spin": "triplet", "other_spins_over_it_kJ_mol": {"singlet, as one determinant that mixes spins (⟨S²⟩ is 1.03 in ωB97M-V), so the pure spin's gap can be twice this": {"ωB97M-V": 25.5, "PW6B95-D3(BJ)": 26.3, "PBE0-D3(BJ)": 30.0, "r²SCAN-D4": 35.9}}, "charges_e": ["Ir +0.05"], "dipole_D": 0.71, "symmetry_number": 1}, "CH4": {"spin": "singlet", "reacting_bonds": ["C–H 1.10 Å, order 1.00"], "dipole_D": 0.0, "symmetry_number": 12}, "IrH(CH3)Cp": {"spin": "singlet", "reacting_bonds": ["Ir–C 2.04 Å, order 0.97", "Ir–H 1.61 Å, order 0.94"], "charges_e": ["Ir +0.14"], "dipole_D": 3.08, "symmetry_number": 1}}, "the_parted_bond_in_the_product": "C–H 2.47 Å, order 0.03", "reaction_enthalpy_at_298_K_kJ_mol": {"ωB97M-V": -206.1, "PW6B95-D3(BJ)": -203.8, "PBE0-D3(BJ)": -211.3, "r²SCAN-D4": -215.4, "CCSD(T)": -229.4, "range": "25.6 kJ/mol, 12% of their mean size", "signs": "agree"}, "of_which_zero_point_kJ_mol": 2.6, "reaction_entropy_at_298_K_J_mol_K": -153.1, "ωB97M-V_reaction_free_energy_at_1_bar_kJ_mol": {"100 °C": -148.9, "200 °C": -133.7, "300 °C": -118.7, "400 °C": -104.1}, "paths": [{"whole_spin": "singlet", "tries": 288, "path": "The lowest found, which DFT didn't confirm whole, so it has no rate. A lower one may exist.", "stages": [{"no_saddle_in_DFT": "The potential has one between the reactants' complex and an intermediate with both the old and the new bonds. DFT converged no saddle from it.", "electronic_energy_of_the_potentials_saddle_over_the_free_reactants_kJ_mol": {"ωB97M-V": 33.4, "PW6B95-D3(BJ)": 32.7, "PBE0-D3(BJ)": 40.4, "r²SCAN-D4": 27.3, "range": "13.1 kJ/mol, 39% of their mean size", "signs": "agree"}}, {"saddle_between": "an intermediate with both the old and the new bonds and the product, by descents in DFT", "imaginary_mode_cm-1": "227i", "enthalpy_over_the_free_reactants_at_298_K_kJ_mol": {"ωB97M-V": -45.3, "PW6B95-D3(BJ)": -43.5, "PBE0-D3(BJ)": -45.7, "r²SCAN-D4": -39.7, "CCSD(T)": -66.3, "range": "26.6 kJ/mol, 55% of their mean size", "signs": "agree"}, "of_which_zero_point_kJ_mol": -0.7, "entropy_at_298_K_J_mol_K": -149.9, "parting": ["C–H 1.22 Å, order 0.68"], "forming": ["Ir–C 2.11 Å, order 0.56", "Ir–H 1.77 Å, order 0.35"], "other_bonds_between_the_two": ["Ir–H 1.97 Å, order 0.20"], "charge_on_the_first_reactants_atoms_e": -0.13, "structure_Å": "Ir 0.00 0.00 0.00; C -1.23 -0.14 1.73; H -2.03 0.57 1.94; C -1.42 -1.45 1.10; H -2.36 -1.83 0.69; C -0.18 -2.07 1.04; H 0.05 -3.03 0.58; C 0.79 -1.16 1.65; H 1.85 -1.38 1.76; C 0.11 -0.05 2.23; H 0.53 0.73 2.86; C 0.30 1.21 -1.71; H -0.80 0.83 -1.35; H 0.64 2.23 -1.51; H 0.08 1.10 -2.78; H 1.16 0.45 -1.53"}]}, {"whole_spin": "triplet", "tries": 280, "path": "The lowest found, which DFT didn't confirm whole, so it has no rate. A lower one may exist.", "stages": [{"no_saddle_in_DFT": "The potential has one between the reactants' complex and an intermediate with both the old and the new bonds. DFT converged one from it, but its descents didn't reach those minima.", "electronic_energy_of_the_potentials_saddle_over_the_free_reactants_kJ_mol": {"ωB97M-V": -4.7, "PW6B95-D3(BJ)": -3.4, "PBE0-D3(BJ)": 1.2, "r²SCAN-D4": 7.1, "range": "11.8 kJ/mol, of values near zero", "signs": "differ"}}, {"saddle_between": "an intermediate with both the old and the new bonds and the product, by descents in DFT", "imaginary_mode_cm-1": "757i", "enthalpy_over_the_free_reactants_at_298_K_kJ_mol": {"ωB97M-V": -65.9, "PW6B95-D3(BJ)": -62.3, "PBE0-D3(BJ)": -76.4, "r²SCAN-D4": -82.9, "CCSD(T)": -75.8, "range": "20.6 kJ/mol, 28% of their mean size", "signs": "agree"}, "of_which_zero_point_kJ_mol": -3.4, "entropy_at_298_K_J_mol_K": -134.1, "parting": ["C–H 1.47 Å, order 0.38"], "forming": ["Ir–C 2.15 Å, order 0.67", "Ir–H 1.61 Å, order 0.62"], "charge_on_the_first_reactants_atoms_e": -0.03, "spin_on_them": 1.82, "structure_Å": "Ir 0.00 0.00 0.00; C 0.72 -2.09 0.21; H 0.08 -2.90 0.56; C 1.56 -1.27 1.03; H 1.65 -1.32 2.12; C 2.29 -0.38 0.18; H 3.01 0.37 0.50; C 1.89 -0.64 -1.16; H 2.25 -0.12 -2.05; C 0.92 -1.70 -1.15; H 0.46 -2.15 -2.03; C -1.09 1.85 0.15; H -0.81 2.84 -0.23; H -0.95 1.88 1.25; H -0.27 1.29 -0.94; H -2.14 1.66 -0.09"}], "lowest_complexes_found": [{"what": "an intermediate with both the old and the new bonds", "enthalpy_over_the_free_reactants_at_298_K_kJ_mol": {"ωB97M-V": -78.0, "PW6B95-D3(BJ)": -75.6, "PBE0-D3(BJ)": -83.0, "r²SCAN-D4": -83.3, "range": "7.7 kJ/mol, 10% of their mean size", "signs": "agree"}, "entropy_at_298_K_J_mol_K": -137.6, "parting": ["C–H 1.14 Å, order 0.84"], "forming": ["Ir–C 2.33 Å, order 0.29", "Ir–H 1.99 Å, order 0.18"], "other_bonds_between_the_two": ["Ir–H 1.99 Å, order 0.17"], "charge_on_the_first_reactants_atoms_e": -0.1, "spin_on_them": 1.85}]}], "doubts": ["An open 5d shell has strong spin–orbit coupling, which is left out, and can move these energies by tens of kJ/mol."], "run_times": ["search over shapes, conformers and spins, with the learned potential OrbMol-v2, 3 runs (5 to 16 atoms): 9 to 104 s each on 4 vCPUs (AMD EPYC, Intel Xeon).", "ωB97X-D3(BJ) relaxations and vibrations, and single points in four functionals, in PySCF, 2 runs (11 to 16 atoms): 918 to 1,081 s each on 8 vCPUs (AMD EPYC).", "ωB97X-D3(BJ) relaxations and vibrations, and single points in four functionals, in PySCF (5 atoms): 15 s on 4 vCPUs (AMD EPYC).", "search for a reaction's path, with the learned potential OrbMol-v2, 4 runs (16 atoms): 596 to 943 s each on 16 vCPUs (AMD EPYC).", "ωB97X-D3(BJ) saddle search and vibrations, and single points in four functionals, in PySCF, 4 runs (16 atoms): 1,528 to 4,312 s each on 8 vCPUs (AMD EPYC).", "CCSD(T) in a triple-zeta basis, and MP2 in that and a quadruple-zeta one, in PySCF, 3 runs (11 to 16 atoms): 2,323 to 4,381 s each on 16 vCPUs (AMD EPYC).", "ωB97X-D3(BJ) relaxation of a complex, its vibrations, and single points in four functionals, in PySCF (16 atoms): 1,388 s on 8 vCPUs (Intel Xeon).", "CCSD(T) in a triple-zeta basis, and MP2 in that and a quadruple-zeta one, in PySCF (16 atoms): 15,640 s on 32 vCPUs (AMD EPYC).", "CCSD(T) in a triple-zeta basis, and MP2 in that and a quadruple-zeta one, in PySCF (5 atoms): 7 s on 4 vCPUs (AMD EPYC)."]}